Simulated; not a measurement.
{"material": "P-3m1 BaMg₂P₂(0001) on P-3m1 BaMg₂Bi₂(0001)", "family": "junctions of semiconductors and insulators", "design": {"substrate": "BaMg2Bi2", "film": "BaMg2P2", "fit": 1}, "method": "One abrupt interface between two stoichiometric slabs in vacuum, at 0 K, with the film strained to the substrate. Indices are on the axes of each space group's standard setting. Each crystal was relaxed beforehand in r²SCAN+rVV10 in VASP. The learned potential PET-MAD ranked its faces and endings, and with D3 chose the arrangement, and but for magnetic metals and some other magnets set the film's thinning and inner displacements and each slab's far face, which DFT holds as they are. r²SCAN+rVV10 in our DFT code (PAW, 480 eV, dipole correction) relaxed up to 6 Å on each side of the interface, and the same atoms of each slab alone, for up to three pairs of endings. The values are those of the pair with the highest work of separation less the cost of its two cuts, which is the potential's less what the bare slabs gain in DFT. Band edges are those of the unstrained bulk crystals in HSE06, plus any spin–orbit shift, lined up by the atoms' potentials in each slab's middle, and followed to the interface along any field there. The spin–orbit shifts of BaMg₂Bi₂ are HSE06's own, on that build. They're how far the whole zone's edges move, against the mean potential, when the coupling is turned on. The spin–orbit shifts of BaMg₂P₂ are from r²SCAN in VASP.", "check_against_measurements": {"summary": "The valence offsets were compared with published measurements on 103 pairs, whatever face was measured, and the conduction offsets on 40, many of them derived from measured gaps. They were 0.91 and 0.93 eV off (root mean square). Half of the valence offsets were within 0.38 eV, but 19 missed by over 1 eV, and the worst by 3.9 eV. Sorted afterwards, those with a face that is said to be made neutral by a partly filled plane, or with a warning of a field, did no better than predicting no change, and those with a gap of over 6 eV were about 1.2 eV off. The work and the dipole are unchecked. About a fifth of the library was added after this comparison: most of its magnets, ordered alloys and semimetals, every crystal of over 24 atoms, and those with Pr, Nd or a noble gas.", "properties": {"valence offset": {"bar": "missed, with a mean error in a change of 0.92 eV, against a bar of 0.35 and 1.76 for predicting no change", "least_change_taken_as_resolved": "0.95 eV"}, "conduction offset": {"bar": "missed, with a mean error in a change of 0.70 eV, against a bar of 0.35 and 1.42 for predicting no change", "least_change_taken_as_resolved": "0.95 eV"}}}, "warnings": ["Nothing tests how far the two crystals would react in time, or whether this interface could be grown. Other faces, endings or oxygen contents can give very different values."], "caution": "Some of these results are doubtful; see the notes after them.", "substrate": {"formula": "BaMg2Bi2", "space_group": "P-3m1", "lattice_lengths_A": [4.86, 4.86, 8.248], "face": "(0001)", "cells_in_the_ending": 1, "outer_planes_before_relaxing": "Mg, Bi at 0.9 Å", "on_the_relaxed_bare_face": "each element's outermost atom lies at a depth of 0.0 Å for Mg, 0.6 Å for Bi and 2.9 Å for Ba", "hse06_gap_eV": 0.49, "r2scan_rvv10_gap_without_spin_orbit_coupling_eV": 1.05, "spin_orbit_coupling_included": true, "bare_ionisation_energy_eV": 3.51, "bare_electron_affinity_eV": 3.02}, "film": {"formula": "BaMg2P2", "space_group": "P-3m1", "lattice_lengths_A": [4.35, 4.35, 7.578], "face": "(0001)", "cells_in_the_ending": 1, "outer_planes_before_relaxing": "Mg, P at 0.8 Å, Ba at 2.9 Å", "on_the_relaxed_bare_face": "each element's outermost atom lies at a depth of 0.0 Å for Mg, 0.6 Å for P and 2.8 Å for Ba", "note": "The lattice lengths are the unstrained crystal's, and the bare levels the strained film's.", "hse06_gap_eV": 1.76, "r2scan_rvv10_gap_without_spin_orbit_coupling_eV": 1.44, "spin_orbit_coupling_included": true, "bare_ionisation_energy_eV": 4.08, "bare_electron_affinity_eV": 2.32}, "fit": "4 cells of BaMg₂P₂(0001) on 3 of BaMg₂Bi₂(0001), with [2-1-10] along [1-100], in 61.4 Å² and 105 atoms; the film is strained by −3.2% and −3.2% in the plane and +1.8% along its normal", "values": {"valence_offset_eV": -1.23, "conduction_offset_eV": 0.04, "work_of_separation_J_per_m2": 0.84, "shortest_distance_across_A": 2.73, "interface_dipole_eV": -0.66, "alignment": "between types I and II, as the two conduction edges are nearly level"}, "standard_errors": {}, "definitions": {"valence_offset_eV": "The film's valence edge less the substrate's.", "conduction_offset_eV": "The film's conduction edge less the substrate's.", "work_of_separation_J_per_m2": "The energy to part the interface into two relaxed slabs, with the film still strained.", "shortest_distance_across_A": "The shortest distance between an atom of the substrate and one of the film.", "interface_dipole_eV": "How far joining raises the film's levels against the substrate's, from where a common vacuum level puts them."}, "search": ["the learned potential PET-MAD, with D3's dispersion, relaxed 32 placings, and has a work of separation of 0.87 J/m² for this one", "BaMg₂Bi₂ ends, before relaxing and in one cell of its face, in Mg, Bi at 0.9 Å", "BaMg₂P₂ ends, before relaxing and in one cell of its face, in Mg, P at 0.8 Å, Ba at 2.9 Å"], "other_endings": [], "bonding": "shortest distance across 2.73 Å (P–Mg, the film's atom first); contacts within 1.17 times their covalent radii and 0.7 Å of both atoms' shortest: P–Mg 4.9 per nm² at 2.73 Å, Mg–Mg 4.9 per nm² at 2.94 Å, Mg–Bi 4.9 per nm² at 3.02 Å", "structure": {"cell_A": [[0.0, 8.419, 0.0], [-7.291, -4.209, 0.0], [0.0, 0.0, 60.48]], "symbols": "Mg Bi Ba Bi Mg Mg Bi Ba Bi Mg Mg Bi Ba Bi Mg Mg Bi Ba Bi Mg Mg Bi Ba Bi Mg Mg Bi Ba Bi Mg Mg Bi Ba Bi Mg Mg Bi Ba Bi Mg Mg Bi Ba Bi Mg Mg P Ba P Mg Mg P Ba P Mg Mg P Ba P Mg Mg P Ba P Mg Mg P Ba P Mg Mg P Ba P Mg Mg P Ba P Mg Mg P Ba P Mg Mg P Ba P Mg Mg P Ba P Mg Mg P Ba P Mg Mg P Ba P Mg", "substrate_atoms": 45, "positions_from_the_learned_potential_A": [[-2.43, 1.41, 7.38], [-4.86, 2.81, 7.93], [-4.86, 0.0, 10.23], [-2.43, 1.4, 12.44], [-4.86, 2.81, 13.37], [-2.43, 1.4, 15.38], [-4.86, 2.81, 16.31], [-4.86, 0.0, 18.5], [-2.43, 1.4, 20.68], [-4.86, 2.81, 21.62], [-2.43, 1.4, 23.63], [-4.86, 2.81, 24.56], [-4.86, -0.0, 26.86], [-2.24, 1.33, 28.98], [-4.64, 2.53, 29.94], [-4.86, -2.8, 7.38], [-0.0, 2.81, 7.93], [-7.29, -4.21, 10.23], [-4.86, -2.81, 12.44], [0.0, 2.81, 13.37], [-4.86, -2.81, 15.38], [0.0, 2.81, 16.31], [0.0, 0.0, 18.5], [-4.86, -2.81, 20.68], [0.0, 2.81, 21.62], [-4.86, -2.81, 23.63], [0.0, 2.81, 24.56], [-7.29, 4.21, 26.67], [-5.01, 5.49, 28.98], [-7.15, -1.07, 29.94], [-0.0, 5.61, 7.38], [-2.43, -1.4, 7.93], [-2.43, 4.21, 10.23], [0.0, 5.61, 12.44], [-2.43, 7.02, 13.37], [0.0, 5.61, 15.38], [-2.43, 7.02, 16.31], [-2.43, 4.21, 18.5], [0.0, 5.61, 20.68], [-2.43, 7.02, 21.62], [0.0, 5.61, 23.63], [-2.43, 7.02, 24.56], [-2.43, 4.21, 26.85], [-0.03, 5.8, 28.98], [-2.77, -1.46, 29.93], [-3.63, 2.11, 53.1], [-4.85, 4.21, 52.48], [-6.06, 2.11, 50.27], [-3.63, 2.11, 48.14], [-4.85, 4.21, 47.36], [-3.63, 2.11, 45.5], [-4.85, 4.21, 44.72], [-6.06, 2.11, 42.57], [-3.63, 2.11, 40.43], [-4.85, 4.21, 39.65], [-3.63, 2.11, 37.78], [-4.85, 4.21, 37.0], [-6.08, 2.11, 34.93], [-3.94, 2.3, 32.54], [-5.01, 4.7, 31.9], [-3.63, 6.32, 53.1], [-4.85, 0.0, 52.48], [-6.06, -2.1, 50.27], [-3.63, 6.32, 48.14], [-4.85, 0.0, 47.36], [-3.63, 6.32, 45.5], [-4.85, 0.01, 44.72], [-6.06, -2.1, 42.57], [-3.63, 6.32, 40.43], [-4.85, 0.0, 39.65], [-3.63, 6.32, 37.78], [-4.85, 0.01, 37.0], [-6.05, -2.11, 34.93], [-3.31, 6.48, 32.54], [-4.85, -0.0, 32.05], [-7.28, 0.0, 53.1], [-1.2, 6.31, 52.48], [-2.42, 4.21, 50.27], [-7.28, 0.0, 48.14], [-1.2, 6.32, 47.36], [-7.28, 0.0, 45.5], [-1.2, 6.32, 44.72], [-2.42, 4.21, 42.57], [-7.28, 0.0, 40.43], [-1.2, 6.32, 39.65], [-7.28, 0.0, 37.78], [-1.2, 6.32, 37.0], [-2.42, 4.21, 34.73], [-0.01, 3.85, 32.54], [-0.7, 6.21, 31.9], [-7.28, 4.21, 53.1], [-1.2, 2.1, 52.48], [-2.42, 0.0, 50.27], [-7.28, 4.21, 48.14], [-1.2, 2.11, 47.36], [-7.28, 4.21, 45.5], [-1.2, 2.11, 44.72], [-2.42, 0.0, 42.57], [-7.28, 4.21, 40.43], [-1.2, 2.11, 39.65], [-7.28, 4.21, 37.78], [-1.2, 2.11, 37.0], [-2.41, 0.02, 34.93], [-7.28, 4.21, 32.91], [-1.56, 1.72, 31.9]], "relaxed_positions_A": [[-2.43, 1.41, 7.38], [-4.86, 2.81, 7.93], [-4.86, 0.0, 10.23], [-2.43, 1.4, 12.44], [-4.86, 2.81, 13.37], [-2.43, 1.4, 15.38], [-4.86, 2.81, 16.31], [-4.86, 0.0, 18.5], [-2.43, 1.4, 20.68], [-4.86, 2.81, 21.62], [-2.43, 1.4, 23.63], [-4.86, 2.81, 24.56], [-4.86, 0.0, 26.8], [-2.24, 1.33, 28.98], [-4.64, 2.55, 29.92], [-4.86, -2.8, 7.38], [-0.0, 2.81, 7.93], [-7.29, -4.21, 10.23], [-4.86, -2.81, 12.44], [0.0, 2.81, 13.37], [-4.86, -2.81, 15.38], [0.0, 2.81, 16.31], [0.0, 0.0, 18.5], [-4.86, -2.81, 20.68], [0.0, 2.81, 21.62], [-4.86, -2.81, 23.63], [0.0, 2.81, 24.56], [-7.29, 4.21, 26.63], [-5.01, 5.49, 28.98], [-7.17, -1.09, 29.93], [-0.0, 5.61, 7.38], [-2.43, -1.4, 7.93], [-2.43, 4.21, 10.23], [0.0, 5.61, 12.44], [-2.43, 7.02, 13.37], [0.0, 5.61, 15.38], [-2.43, 7.02, 16.31], [-2.43, 4.21, 18.5], [0.0, 5.61, 20.68], [-2.43, 7.02, 21.62], [0.0, 5.61, 23.63], [-2.43, 7.02, 24.56], [-2.43, 4.21, 26.8], [-0.04, 5.81, 28.98], [-2.75, -1.46, 29.93], [-3.64, 2.11, 53.12], [-4.85, 4.21, 52.5], [-6.06, 2.11, 50.29], [-3.63, 2.11, 48.16], [-4.85, 4.21, 47.38], [-3.63, 2.11, 45.52], [-4.85, 4.22, 44.74], [-6.06, 2.11, 42.59], [-3.63, 2.11, 40.45], [-4.85, 4.21, 39.67], [-3.63, 2.11, 37.81], [-4.85, 4.22, 37.03], [-6.09, 2.1, 34.92], [-3.94, 2.3, 32.55], [-5.01, 4.69, 31.9], [-3.64, 6.32, 53.12], [-4.85, 0.0, 52.5], [-6.06, -2.1, 50.29], [-3.63, 6.32, 48.16], [-4.85, 0.0, 47.38], [-3.63, 6.32, 45.52], [-4.85, 0.01, 44.74], [-6.06, -2.1, 42.59], [-3.63, 6.32, 40.45], [-4.85, 0.0, 39.67], [-3.63, 6.32, 37.81], [-4.85, 0.01, 37.03], [-6.04, -2.12, 34.92], [-3.31, 6.48, 32.56], [-4.85, -0.0, 32.02], [-7.28, 0.0, 53.12], [-1.2, 6.32, 52.5], [-2.42, 4.22, 50.29], [-7.28, 0.0, 48.16], [-1.2, 6.32, 47.38], [-7.28, 0.01, 45.52], [-1.2, 6.32, 44.74], [-2.42, 4.21, 42.59], [-7.28, 0.0, 40.45], [-1.2, 6.32, 39.67], [-7.28, 0.01, 37.81], [-1.2, 6.32, 37.03], [-2.42, 4.21, 34.71], [-0.01, 3.84, 32.56], [-0.71, 6.2, 31.9], [-7.28, 4.21, 53.12], [-1.2, 2.11, 52.5], [-2.42, 0.01, 50.29], [-7.28, 4.21, 48.16], [-1.2, 2.11, 47.38], [-7.28, 4.22, 45.52], [-1.2, 2.11, 44.74], [-2.42, 0.01, 42.59], [-7.28, 4.21, 40.45], [-1.2, 2.11, 39.67], [-7.28, 4.22, 37.81], [-1.2, 2.11, 37.03], [-2.42, 0.03, 34.92], [-7.28, 4.21, 32.93], [-1.55, 1.73, 31.9]], "largest_force_eV_per_A": 0.068}, "notes_on_the_results": {"warnings": ["The comparison with measurements had no search of the whole zone, and took every spin–orbit shift from r²SCAN, so it doesn't test how the edges of BaMg₂Bi₂ are found here."]}, "run_times": ["structure search with the learned potential PET-MAD and D3 (105 atoms): 110 s on 16 vCPUs (AMD EPYC).", "r²SCAN+rVV10 potentials and edges of a bulk crystal in our DFT code, 2 runs (5 atoms): 4 s each on 16 vCPUs (AMD EPYC).", "HSE06 band edges of a bulk crystal in our DFT code, 2 runs (5 atoms): 8 to 9 s each on 16 vCPUs (AMD EPYC).", "r²SCAN+rVV10 relaxation of a slab in our DFT code, 3 runs (45 to 105 atoms): 56 to 167 s each on 16 vCPUs (AMD EPYC).", "r²SCAN+rVV10 single point of a slab in our DFT code, 3 runs (45 to 105 atoms): 52 to 187 s each on 16 vCPUs (AMD EPYC).", "HSE06 band edges of BaMg₂Bi₂, at listed points and over the zone, in our DFT code (5 atoms): 14 s on 16 vCPUs (Intel Xeon).", "HSE06 band edges of BaMg₂Bi₂ over the zone, without and with spin–orbit coupling, each started from r²SCAN, in our DFT code (5 atoms): 392 s on 16 vCPUs (Intel Xeon).", "HSE06 band edges of BaMg₂P₂, at listed points and over the zone, in our DFT code (5 atoms): 10 s on 16 vCPUs (AMD EPYC)."]}